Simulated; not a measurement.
{"formula": "CmSeCl", "space_group": "Pnma", "property": "magnetic ground state among collinear orders", "method": {"name": "r²SCAN", "program": "dft", "known_error": "On compounds of Ce, Yb and the actinides in our tests, it told rightly whether a magnet has a net moment or is an antiferromagnet in 29 of 41, and gave moments to 30 of 43 that have no magnetic order."}, "notes": ["The moments are spins alone, and a site's is that within a sphere whose radius is about 0.4 of its atom's shortest bond.", "The values with spin–orbit coupling rest on a further run, with no atom moved and the spins started along c. All the others leave it out.", "Nearly all the compounds of Cm from which the hull is built are copies of like elements' compounds, so a missing competing phase is likelier than usual.", "The gap in r²SCAN is typically 20 to 30% too narrow, by our tests.", "With spin–orbit coupling a gap in r²SCAN is usually too narrow, so it needn't be nearer the real one than the gap without."], "caution": "Some of these results are doubtful; see the notes after them.", "values": {"magnetic_order": "antiferromagnetic", "kind_of_order_is_decided_in_this_method": true, "net_moment_μB_per_formula_unit": 0.0, "site_moments_μB": {"Cm": [6.75, -6.75]}, "with_spin_orbit": {"sizes_of_spin_moments_μB": {"Cm": 6.59}}, "without_it_on_the_same_k_points": {"sizes_of_spin_moments_μB": {"Cm": 6.75}}, "list_of_orders": [{"order": "the ground state's order (spins opposed in all of the Cm–Cm pairs at 4.22 Å, all at 4.29 Å, half at 4.82 Å and none at 6.02 Å)", "energy_meV_per_magnetic_atom": -2.7}, {"order": "spins opposed in all of the Cm–Cm pairs at 4.22 Å, half at 4.29 Å, half at 4.82 Å and half at 6.02 Å", "energy_meV_per_magnetic_atom": -2.5}, {"order": "spins opposed in none of the Cm–Cm pairs at 4.22 Å, all at 4.29 Å, all at 4.82 Å and all at 6.02 Å", "energy_meV_per_magnetic_atom": -2.4}, {"order": "spins opposed in all of the Cm–Cm pairs at 4.22 Å, none at 4.29 Å, half at 4.82 Å and all at 6.02 Å", "energy_meV_per_magnetic_atom": -2.0}, {"order": "parallel spins", "energy_meV_per_magnetic_atom": 0}]}, "structure": {"cell": {"a": 7.493, "b": 4.221, "c": 8.955}, "sites": [["Cm", "4c", 0.2414, 0.25, 0.1337], ["Se", "4c", 0.0398, 0.25, 0.8311], ["Cl", "4c", 0.1367, 0.25, 0.4406]], "relaxed_in": "r²SCAN", "starting_structure": "a guess, made by putting other elements into another crystal's structure, with its cell estimated from like compounds, by learned potentials and a fit to DFT's volumes"}, "ground_state": {"method": "r²SCAN", "program": "dft", "energy_above_hull_meV_per_atom": 29}, "notes_on_the_results": {"notes": ["By their coarse meshes of k-points, the list's energies can be several meV off.", "Another structure of this formula, one built by analogy with a form of NdSeCl, in space group Pnma too but with its atoms arranged differently, lies 28 meV per atom below the crystal.", "Spins are opposed in all of the Cm–Cm pairs at 4.22 Å and in all at 4.29 Å. The spins form (210) layers 1.3 to 1.5 Å apart, two up and two down. The pairs that Se bridges at over 140° are Cm–Se–Cm at 6.02 Å (152°), all parallel.", "This is the lowest state found from ten collinear starts. The list's distances and energies, per Cm, are from rougher runs with fewer k-points, on the structure relaxed from parallel spins. With the full k-points, and relaxed only where that promised a gain, this state lies 2.8 meV per Cm below parallel spins. Relaxing this order promised next to no gain, so its structure is the one to which the parallel start relaxed. The list leaves out further states, from −0.6 up.", "The ground state's band edges weren't searched for again with spin–orbit coupling, so its gap with that may be too wide."]}}